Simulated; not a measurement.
{"formula": "K3PoS2", "space_group": "P-62m", "property": "Bader charges", "method": {"name": "r²SCAN+rVV10, with Bader's analysis of the density", "program": "our DFT code", "known_error": "In our tests on over 100 crystals, our DFT code's and VASP's mean charges of an element differed by 0.01 e in the median, and by about 0.3 e at most, in perchlorates, where our DFT code's match a calculation with all the electrons."}, "notes": ["A Bader charge is not an oxidation state: in a salt it's usually smaller, and in an alloy it also counts how the atoms share the space.", "Our own script averages the atoms' charges, and gives any maximum of the density on a bond between two like atoms of a non-metal or metalloid to those atoms.", "Electrons between the atoms, as in an electride, count as an atom's unless the density has a maximum there.", "The values leave out spin–orbit coupling.", "The remaining notes are on the crystal's structure and ground state.", "Nearly all the compounds of Po from which the hull is built are copies of like elements' compounds, so a missing competing phase is likelier than usual."], "caution": "The crystal's structure or ground state is in some doubt; see the notes after the results.", "structure": {"cell": {"a": 8.883, "c": 6.238}, "sites": [["K", "3f", 0.3494, 0, 0], ["K", "3g", 0.6237, 0, 0.5], ["Po", "2e", 0, 0, 0.253], ["S", "4h", "1/3", "2/3", 0.1727]], "relaxed_in": "r²SCAN+rVV10", "starting_structure": "a guess, made by putting other elements into another crystal's structure, with its cell estimated from like compounds, by learned potentials and a fit to DFT's volumes"}, "values": {"mean_charges_e": {"K": 0.8, "Po": -0.77, "S": -0.82}, "mean_basin_volumes_Å3": {"K": 23.6, "Po": 57.4, "S": 39.4}}, "ground_state": {"method": "r²SCAN+rVV10", "program": "our DFT code", "energy_above_hull_meV_per_atom": 58, "magnetic_order": "ferromagnetic", "kind_of_order_is_decided_in_this_method": false}, "notes_on_the_results": {"notes": ["The basins leave out 3% of the cell, where the density is under 0.001 electrons per bohr³.", "The remaining notes are on the crystal's structure and ground state.", "The magnetic order is undecided, since no order with opposed spins was tried. DFT often gives a metal weak moments that the real one lacks, so this one's may not be real.", "Spin–orbit coupling takes the ground state's density of states at the Fermi level from 0.24 to 0.09 per eV per atom."]}, "run_times": {"this_property": ["Our DFT code, r²SCAN+rVV10 single point with Bader charges (12 atoms, 288 k-points, spin-polarised): 58 s on 16 vCPUs (Intel Xeon)."]}}